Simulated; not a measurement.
{"property": "local vibrational modes of a defect", "host": "bixbyite In₂O₃", "formula": "In2O3", "defect": "Al on a site of In paired with N on a site of O", "symbol": "Al_In–N_O", "charge": "0", "space_group_of_the_host": "Ia-3", "series": ["Local modes of N on a site of O paired with another defect, in bixbyite In₂O₃", "Local modes of Al_In–N_O in bixbyite In₂O₃, by charge", "Local modes of Al_In–N_O(0) across hosts"], "method": "Every value is calculated by DFT, and not measured, in the plane-wave PAW program VASP 6.6.1, and is in the meta-GGA r²SCAN unless it's under another method's name. The cell has 80 sites, on the lattice of r²SCAN in our DFT code, with one mean-value k-point, a cutoff of 500 eV and the PAW files Al, In_d, N_GW_new and O_GW_new. Each run began with a rough one in PBEsol. The form and spin that it starts from were the lowest at this charge in HSE06, in a search of many sites, shapes and spins in our DFT code, on an earlier build, in which this charge is stable for some Fermi levels. That leaves out states whose carrier spreads into the host's bands. Such a search misses a lower form in about 4% of cases. r²SCAN relaxed that start, and moved each light atom (N#2 and Al#1) by ±0.02 Å along three axes. The other force constants began as the perfect supercell's in r²SCAN, with guessed springs for new bonds. Those that a local mode needs were then calculated, by further moves along it, until at least 95% of it lay along calculated moves. That analysis is by our own code. To compare methods, the screened hybrid HSE06 and the GGAs PBEsol and RPBE were each set to relax the defect in that cell, and to move it there along the highest of those modes, up to three (only the highest of a degenerate set), allowing for a small change in their shape. All keep that one lattice. Each method's own would change its values. There is no dispersion term, spin–orbit coupling, temperature or zero-point expansion of the lattice.", "lab_check": "For modes of heavier atoms, r²SCAN passed a check against 45 measured lines in semiconductors, with none in an oxide. It found no mode for one. Its harmonic values of the rest were 2.0% off on average and 9% at worst, and its changes between defects in one host were 8% off, with the right sign in 269 of the 270 that were over 3%. HSE06 was about 2% off, and PBEsol and RPBE 3 to 4% too low. Over both H and heavier atoms, 45 isotope shifts were 4.6% off. Most of the measured lines were read in abstracts, reviews and tables, and no mode in a gap of the host's bands was among them.", "known_error": "In 95 defects in oxides, nitrides and other crystals with wide gaps, a cell of about twice this size changed local modes by 0.5% on average and 2.6% at most, but for one that relaxed otherwise. A 2×2×2 k-mesh changed those of about 120 defects by 0.2% on average and 3% at most. Harder PAW files at 950 eV changed 115 defects' modes by 0.5% on average and 7% at most. Moving every atom changed three defects' by at most 0.2%. A mode near a band's edge can count as local in one cell and not in another, and one can be missed if it's weakly localised, above all in a gap, or if it lies mostly on a displaced neighbour. Under 1,000 cm⁻¹ HSE06's values, which come from its forces, are now and then rough. ", "definitions": "A local mode here lies outside the perfect crystal's phonon bands (over 1% above their top, or in a gap and 2.5% clear of them), and has at least 30% of its kinetic energy on the light atoms and their neighbours. The defect's other atoms may have modes of their own, which are given apart, and only where they were calculated and lie over 2% above the bands. The point group is that of the atoms within about 3 Å of the defect, to 0.05 Å. Modes that it makes degenerate are given as one, at their mean, since the cell's shape and its k-points can split them, and can lower the point group too. Wavenumbers are harmonic unless they're called anharmonic, and are for each element's commonest isotope. Whether a mode shows in infrared absorption or Raman scattering isn't calculated. A light atom's force constants and own wavenumbers are with every other atom held, along its three principal axes, and aren't lines of a spectrum. Its quartiles are those of the wavenumbers among which its kinetic energy along that axis is shared once all atoms move. Inside the host's bands these are rough, since they rest mostly on the perfect crystal's force constants, and are no sharp lines. A small v is a vacancy.", "notes": ["The perfect host's force constants were calculated with the PAW file In_d_GW in place of In_d."], "structure_in_r²SCAN": {"shape": "One Al lies on a 6-fold site of In, with 5 O at 1.95 to 2.01 Å and 1 N at 2.01 Å. One N lies on a 4-fold site of O, with 1 Al at 2.01 Å, 3 In at 2.16 to 2.43 Å and 2 O at 2.67 Å. Those two atoms are 2.01 Å apart.", "point_group": "C1", "atoms_Å": {"Al#1": "0.000 0.000 0.000", "N#2": "-1.231 0.772 -1.383", "O#3": "1.226 -0.784 1.301", "O#4": "0.798 -1.289 -1.264", "O#5": "-0.872 1.337 1.201", "O#6": "-1.329 -1.252 0.832", "O#7": "1.331 1.274 -0.809", "In#8": "-2.911 0.015 -2.515", "In#9": "-0.072 2.508 -2.145", "In#10": "-2.566 2.219 0.043"}, "largest_force_left_eV/Å": 0.008}, "electrons_in_r²SCAN": {"net_spin_μB": 1, "moments_in_the_atoms'_spheres_μB": {"N#2": 0.57, "O#5": 0.07}, "least_gap_within_one_spin_at_the_k_point_eV": 1.37, "energies_of_other_net_spins_above_it_unrelaxed_eV": {"3 μB": 2.19}}, "top_of_the_host's_phonon_bands_in_r²SCAN": "628 cm⁻¹, from the force constants of a perfect cell of 160 sites. Those lack the long-range field of the longest longitudinal optical waves, which may lie higher, or in a gap. Without that field a gap among the optical bands can also close, and a mode in it then isn't listed.", "local_modes": [{"r²SCAN_wavenumber_cm⁻¹": 638, "degeneracy": 1, "lies": "2% above the host's phonon bands, but so near them that the longest longitudinal optical waves, which the cell lacks, may reach it", "shares_of_its_kinetic_energy": {"N#2": 0.54, "O#7": 0.19, "O#4": 0.07, "O#3": 0.02, "Al#1": 0.02}, "moves_for_a_longest_of_1": {"Al#1": "0.11 -0.05 0.07", "N#2": "-0.88 -0.21 -0.43", "O#3": "0.13 0.03 0.15", "O#4": "-0.08 -0.24 -0.21", "O#5": "-0.04 0.09 0.11", "O#6": "-0.14 -0.09 -0.03", "O#7": "0.39 0.36 0.16", "In#8": "0.04 0.01 0.02"}, "changes_of_bonds_with_those_moves": {"Al#1–N#2": 0.89, "N#2–In#8": -1.03, "N#2–In#9": 0.49, "N#2–In#10": -0.12, "N#2–O#5": 0.69, "N#2–O#7": 1.45, "Al#1–O#4": 0.22, "Al#1–O#5": 0.19, "Al#1–O#6": 0.15, "Al#1–O#7": 0.41}, "direction_of_N#2's_move": "22° from a ⟨110⟩ direction", "isotopes_in_r²SCAN": [{"change": "¹⁵N in place of ¹⁴N at N#2", "no_value": "It then mixes with other modes, or no longer counts as local."}, {"change": "¹⁸O in place of ¹⁶O at O#7", "no_value": "It then mixes with other modes, or no longer counts as local."}], "by_method_cm⁻¹": {"r²SCAN": 638, "HSE06": 639, "PBEsol": 614, "RPBE": 637}, "methods'_range_as_%_of_their_mean": 3.9}, {"r²SCAN_wavenumber_cm⁻¹": 277, "degeneracy": 1, "lies": "in the gap between the host's phonon bands, from 259 to 290 cm⁻¹", "shares_of_its_kinetic_energy": {"Al#1": 0.18, "O#7": 0.12, "O#4": 0.12, "N#2": 0.1, "In#9": 0.04, "O#5": 0.03, "O#3": 0.03, "In#10": 0.02}, "moves_for_a_longest_of_1": {"Al#1": "0.15 -0.85 -0.31", "N#2": "0.64 -0.50 -0.48", "O#3": "-0.02 -0.37 0.25", "O#4": "0.20 -0.90 0.33", "O#5": "0.00 -0.38 -0.32", "O#6": "0.13 -0.23 -0.21", "O#7": "0.69 -0.72 0.03", "In#8": "-0.06 -0.01 0.02", "In#9": "-0.08 0.18 0.00", "In#10": "-0.08 0.11 -0.06"}, "changes_of_bonds_with_those_moves": {"N#2–In#8": 0.11, "N#2–In#10": 1.0, "N#2–O#5": 0.1, "N#2–O#7": 0.13, "Al#1–O#4": -0.36, "Al#1–O#5": 0.37, "Al#1–O#6": -0.34, "Al#1–O#7": 0.31}, "isotopes_in_r²SCAN": [{"change": "¹⁵N in place of ¹⁴N at N#2", "wavenumber_cm⁻¹": 276, "shift_cm⁻¹": -1.0}], "by_method_cm⁻¹": {"r²SCAN": 277, "HSE06": 274, "PBEsol": 269, "RPBE": 277}, "methods'_range_as_%_of_their_mean": 2.9}, {"r²SCAN_wavenumber_cm⁻¹": 275, "degeneracy": 1, "lies": "in the gap between the host's phonon bands, from 259 to 290 cm⁻¹", "shares_of_its_kinetic_energy": {"Al#1": 0.25, "O#7": 0.16, "N#2": 0.03, "O#3": 0.03, "O#4": 0.02, "In#8": 0.02}, "moves_for_a_longest_of_1": {"Al#1": "-0.74 -0.52 -0.33", "N#2": "-0.42 0.04 0.13", "O#3": "-0.04 0.06 -0.41", "O#4": "-0.31 0.19 -0.11", "O#5": "-0.28 -0.15 0.03", "O#6": "-0.11 0.00 -0.19", "O#7": "-0.44 0.54 -0.71", "In#8": "0.12 0.04 0.06", "In#9": "-0.10 -0.01 0.02", "In#10": "0.08 0.02 -0.06"}, "changes_of_bonds_with_those_moves": {"Al#1–N#2": -0.29, "N#2–In#8": -0.39, "N#2–In#9": 0.17, "N#2–In#10": -0.4, "N#2–O#5": -0.11, "N#2–O#7": -0.11, "Al#1–O#3": 0.15, "Al#1–O#4": -0.44, "Al#1–O#5": 0.27, "Al#1–O#6": -0.68, "Al#1–O#7": 1.02}, "direction_of_Al#1's_move": "18° from a ⟨111⟩ direction", "isotopes_in_r²SCAN": [{"change": "¹⁵N in place of ¹⁴N at N#2", "wavenumber_cm⁻¹": 275, "shift_cm⁻¹": -0.4}, {"change": "¹⁸O in place of ¹⁶O at O#7", "wavenumber_cm⁻¹": 271, "shift_cm⁻¹": -4.1}], "by_method_cm⁻¹": {"r²SCAN": 275, "HSE06": 272, "PBEsol": 265, "RPBE": 272}, "methods'_range_as_%_of_their_mean": 3.6}], "light_atoms_in_r²SCAN": [{"atom": "N#2", "neighbours_Å": {"Al#1": 2.006, "In#8": 2.163, "In#9": 2.221, "In#10": 2.431, "O#5": 2.669, "O#7": 2.673}, "principal_axes": [{"axis": "-0.87 -0.26 -0.42", "force_constant_eV/Å²": 17.2, "own_wavenumber_cm⁻¹": 578, "quartiles_cm⁻¹": [560, 640, 640]}, {"axis": "0.01 -0.85 0.53", "force_constant_eV/Å²": 10.0, "own_wavenumber_cm⁻¹": 441, "quartiles_cm⁻¹": [380, 470, 510]}, {"axis": "-0.49 0.46 0.74", "force_constant_eV/Å²": 7.5, "own_wavenumber_cm⁻¹": 382, "quartiles_cm⁻¹": [290, 350, 450]}]}, {"atom": "Al#1", "neighbours_Å": {"O#3": 1.952, "O#4": 1.974, "O#5": 1.997, "N#2": 2.006, "O#6": 2.006, "O#7": 2.012}, "principal_axes": [{"axis": "-0.58 0.56 -0.59", "force_constant_eV/Å²": 16.4, "own_wavenumber_cm⁻¹": 406, "quartiles_cm⁻¹": [320, 390, 480]}, {"axis": "-0.60 0.21 0.78", "force_constant_eV/Å²": 11.8, "own_wavenumber_cm⁻¹": 345, "quartiles_cm⁻¹": [280, 330, 380]}, {"axis": "-0.56 -0.80 -0.21", "force_constant_eV/Å²": 9.43, "own_wavenumber_cm⁻¹": 308, "quartiles_cm⁻¹": [240, 280, 320]}]}], "bonds_by_method_Å": {"N#2–Al#1": {"r²SCAN": 2.006, "HSE06": 2.012, "PBEsol": 2.004, "RPBE": 1.995}, "mean from Al#1 to O#3, O#4, O#5, O#6 and O#7": {"r²SCAN": 1.988, "HSE06": 1.997, "PBEsol": 1.992, "RPBE": 1.984}}, "host_crystal": {"primitive_cell_Å": ["5.0785 5.0785 5.0785", "5.0785 -5.0785 -5.0785", "-5.0785 5.0785 -5.0785"], "supercell_matrices": {"80 sites": [[1, 0, 1], [0, 1, 1], [-1, -1, 0]]}}, "run_times": ["r²SCAN relaxation, force constants and local modes, in VASP, in the small cell (80 atoms): 6,052 s on 32 vCPUs (AMD EPYC).", "HSE06 relaxation and displacements, in VASP, in the small cell (80 atoms): 14,580 s on 32 vCPUs (AMD EPYC).", "PBEsol relaxation and displacements, in VASP, in the small cell (80 atoms): 1,369 s on 16 vCPUs (Intel Xeon).", "RPBE relaxation and displacements, in VASP, in the small cell (80 atoms): 1,148 s on 16 vCPUs (AMD EPYC).", "r²SCAN single point at another spin, in VASP, in the small cell (80 atoms): 296 s on 16 vCPUs (AMD EPYC)."]}